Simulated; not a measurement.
{"film": "amorphous In–Ga–Zn oxide (In:Ga:Zn = 1:3:2)", "defect": "an oxygen vacancy", "series": "Oxygen vacancies in amorphous In–Ga–Zn oxide (In:Ga:Zn = 1:3:2), from site to site", "method": "Plane-wave PAW DFT in our DFT code, at the one k-point (¼, ¼, ¼) and at the film's own fixed lattice. r²SCAN found the structures, with the middle of a smooth cutoff at 330 eV in the searches and then at 540 eV. HSE06, DD-PBE0 and HISS are single points at those structures, at 510 eV. DD-PBE0 has 1/ε∞ = 0.294 of exact exchange, by the film's calculated ε∞, and HISS is a double range-separated hybrid. An even number of electrons was relaxed without spin, and then tested for a lower magnetic state in r²SCAN, but in the hybrids only at saddles with a narrow gap. \"HSE06, relaxed\" is no single point, but has each structure converged again in HSE06. At each charge DFT relaxed starting structures about the site, and for a full shell that stayed there a learned potential proposed more. The lowest form at the site was taken, which needn't be the lowest in the cell. Where hops were searched, it then settled, step by step, into any lower minimum that it reaches with its electrons kept, either over less than 0.2 eV or, if that minimum is no hop away, by a way no higher than its lowest hop. Values are for the settled form unless they say otherwise. A vacancy lies at that O site of the perfect film which is left over when all O are matched to those by the least movement, so it can move while trapped electrons stay on some of the same metals. An ionised one often settles at another site, and its main level then includes that move. Annealing, which wasn't done, would let an ionised one find lower sites and the glass close up further about it, and so raise its levels. A hop moves an O or H by over 1.5 Å to another site, or changes what an H is bonded to. It keeps any trapped electrons at every minimum and saddle on its way, and in r²SCAN has a barrier back of at least 0.15 eV. Its barrier is r²SCAN's highest saddle over the start, with no zero-point energy or correction for images. Where it has several, those within 0.1 eV of that one were tested too, and some lower ones, as where its prefactor is large. Its rate adds the waiting time over any of them that lengthens the wait by a quarter or more in some method. An untested one may still be the slowest. A rate is along that one way, and counts no time in any minimum but the start. A hop's end may fall further. A single hop may be undone, so these aren't the activation energies of diffusion. Climbing-image nudged elastic bands (NEBs) ran towards the likeliest neighbouring minima. A saddle was sought at each hump, and any that converged was relaxed down both sides, until saddles, or NEBs with no hump, joined the two ends, or a few rounds had run. The lowest hops found are given, with each sort of end in turn. Rates are from harmonic transition-state theory with quantum modes and no thermal expansion, times Skodje and Truhlar's tunnelling factor for a parabolic barrier. A prefactor is one saddle's rate divided by exp(−barrier/kT), so it includes the zero-point energy, which the barrier leaves out. Every method's rate has r²SCAN's prefactor, in which any other mode within 15 cm⁻¹ of zero counts as 15. The modes are the whole cell's, at the lower cutoff. Structures and charges are r²SCAN's. In, Ga and Zn count as bonded to O within 2.65, 2.35 and 2.5 Å, and to H within 2.45, 2.2 and 2.25. A bond to O is broken or made if it passes that by 0.15 Å on both sides. Coordinates are in Å from the O, the vacant site, the H or the middle of two H.", "film's_making": "The film is modelled by 8 cubic, periodic and stoichiometric cells of 168 atoms, with no surface and no hydrogen of their own. A learned potential cooled each from a melt, at 10 K/ps from 1,900 to 700 K, at no pressure. r²SCAN relaxed the cells to zero pressure, though a cube keeps a shear stress of about 1 GPa, and aged them: it put a vacancy (neutral, and +2) or a proton at each O, or a hydride beside each metal atom, relaxed, undid that and relaxed again, and kept any form that was over 0.04 eV lower with no O–O or metal–metal bond. A wider search can still find lower ones. A sputtered or ALD film isn't made so, and its structure may differ.", "known_errors": "At 34 sites r²SCAN's search was repeated with twice the effort and another seed. Of their 50 lowest barriers, 37 stayed within 0.05 eV. The rest moved by a median of 24%, and three several-fold, mostly as the defect began in another form. At the full cutoff and with opposite finite differences, 12 hops' r²SCAN prefactors moved by 0.08 of a decade (root mean square; 20%), but the harmonic approximation itself wasn't tested. Converged again in cells eight times as large, in r²SCAN at the lower cutoff, 61 barriers moved by 0.10 eV (root mean square; 12% of their mean), and most where the defect rearranges the film widely. Nine more had saddles whose filled level lay over r²SCAN's conduction edge or within 0.3 eV of it, and at least four of those ionised. Even with their electrons kept at the defect, the nine fell by 25% on average (17% in HSE06 at those structures), and two by over 75%. At the same structures, 31 r²SCAN barriers differed in VASP by 0.05 eV (root mean square; 6%). Against the RPA at the same structures, 36 barriers of defects with H were on average 12% lower in r²SCAN, and 7 to 8% in HSE06 and DD-PBE0, while HISS's scattered by 12%. For 24 of bare vacancies, the root mean square difference was 5% in HSE06 and DD-PBE0, 10% in r²SCAN and 14% in HISS. ", "lab_check": "We found no measured barrier or rate that is known to be this defect's, so these values are unchecked. Models of films' anneals and transistors' drift that were built on like calculations have missed their tests against measurements.", "cell": {"atoms": "In12 Ga36 Zn24 O96", "side_Å": 12.81, "film's_density_g/cm³": 5.48}, "site": "cell 2, site 112 (Ga3), an O that was chosen at random, apart from its cell's others", "charges": [{"charge": "+2", "start": {"vacant_O_site_in_the_perfect_film": {"its_metals_(and_how_many_O_each_has)": "Ga at 1.87 Å (4 O), Ga at 1.88 Å (4 O), Ga at 1.89 Å (4 O)", "Bader_charge_e": -1.32, "electron's_potential_energy_over_the_mean_at_O_eV": -0.56}}, "search": "17 relaxations at neighbouring places, 85 NEBs and 88 saddles", "hops": [{"hop": "the vacancy moves", "saddles_on_the_way": 5, "at_the_highest": "a rearrangement on the way", "film's_change": {"furthest_move": "O by 1.51 Å", "move_over_0.5_Å": "19 O, 1 In, 2 Zn and 5 Ga", "bonds_broken": "2 In–O, 6 Ga–O and 3 Zn–O", "bonds_made": "2 In–O, 7 Ga–O and 2 Zn–O"}, "saddle": {"its_unstable_mode_moves_most": "O", "moving_O's_metals": "Ga at 1.83 Å (4 O), Ga at 1.90 Å (5 O)", "atoms_within_3.5_Å_of_the_moving_O_xyz": "O 0.00 0.00 0.00; Ga -1.83 0.09 -0.13; Ga 1.07 0.68 1.41; Ga 1.16 1.59 -1.63; O 2.19 1.38 -0.09; Ga -0.49 -2.56 0.29; O -1.98 -1.83 -0.38; O -0.08 0.27 2.88; O -2.57 1.30 1.00; O -2.34 0.24 -1.95; O 2.49 -0.46 1.73; O 1.23 0.18 -2.91; Zn 1.20 -1.84 -2.37; O 0.71 -3.21 -0.84", "imaginary_wavenumber_cm⁻¹": 172}, "end": {"metals_about_the_emptied_site": "Ga2Zn"}, "end_over_the_start_eV": {"r²SCAN": 0.97, "HSE06": 1.13, "DD-PBE0": 1.2, "HISS": 1.43, "HSE06, relaxed": 1.1}, "barrier_eV": {"r²SCAN": 1.47, "HSE06": 1.61, "DD-PBE0": 1.67, "HISS": 1.86, "HSE06, relaxed": 1.6}, "barrier's_range_across_methods": {"eV": 0.39, "percent_of_their_mean": 24}, "zero-point_change_eV": -0.03, "rates": {"100 °C": {"prefactor_THz": 18.0, "log10_of_the_rate_per_second": {"r²SCAN": -6.6, "HSE06": -8.4, "DD-PBE0": -9.3, "HISS": -11.8, "HSE06, relaxed": -8.3}, "range_in_decades": 5.3}, "250 °C": {"prefactor_THz": 16.0, "log10_of_the_rate_per_second": {"r²SCAN": -0.9, "HSE06": -2.3, "DD-PBE0": -2.9, "HISS": -4.7, "HSE06, relaxed": -2.2}, "range_in_decades": 3.7}, "400 °C": {"prefactor_THz": 16.0, "log10_of_the_rate_per_second": {"r²SCAN": 2.2, "HSE06": 1.2, "DD-PBE0": 0.7, "HISS": -0.7, "HSE06, relaxed": 1.2}, "range_in_decades": 2.9}}}, {"hop": "the vacancy moves", "saddles_on_the_way": 3, "at_the_highest": "a rearrangement on the way", "film's_change": {"furthest_move": "O by 1.84 Å", "move_over_0.5_Å": "11 O, 4 Ga and 2 Zn", "bonds_broken": "6 Ga–O and 5 Zn–O", "bonds_made": "3 Ga–O and 5 Zn–O"}, "saddle": {"its_unstable_mode_moves_most": "Ga", "moving_O's_metals": "Ga at 1.82 Å (4 O), Ga at 1.82 Å (4 O)", "atoms_within_3.5_Å_of_the_moving_O_xyz": "O 0.00 0.00 0.00; Ga -0.17 1.32 -1.24; Ga 1.27 0.39 1.25; Ga -0.22 -2.30 -1.35; O 2.82 0.74 0.38; O 1.14 -1.53 -2.29; O -1.74 1.13 -2.18; O 0.72 1.83 2.31; O 0.33 -3.04 0.22; O -2.70 1.32 0.62; O 1.34 1.46 -2.40; Zn -2.62 -0.39 1.64; O -0.33 3.10 -0.51; O -1.38 -1.53 2.44; O -1.86 -1.85 -1.92; O 1.75 -0.90 2.60"}, "end": {"metals_about_the_emptied_site": "Ga2Zn"}, "end_over_the_start_eV": {"r²SCAN": 0.79, "HSE06": 0.77, "DD-PBE0": 0.76, "HISS": 0.68, "HSE06, relaxed": 0.76}, "barrier_eV": {"r²SCAN": 1.63, "HSE06": 1.64, "DD-PBE0": 1.66, "HISS": 1.65, "HSE06, relaxed": 1.64}, "barrier's_range_across_methods": {"eV": 0.03, "percent_of_their_mean": 2}, "notes": ["It has no rates, as the start or the saddle has another imaginary mode, or the saddle none."]}, {"hop": "the vacancy moves", "saddles_on_the_way": 8, "at_the_highest": "a rearrangement on the way", "film's_change": {"furthest_move": "O by 1.65 Å", "move_over_0.5_Å": "14 O, 5 Ga, 3 Zn and 1 In", "bonds_broken": "3 In–O, 6 Ga–O and 6 Zn–O", "bonds_made": "2 In–O, 5 Ga–O and 6 Zn–O"}, "saddle": {"its_unstable_mode_moves_most": "Ga", "moving_O's_metals": "Ga at 1.81 Å (4 O), In at 2.09 Å (5 O)", "atoms_within_3.5_Å_of_the_moving_O_xyz": "O 0.00 0.00 0.00; Ga -0.18 0.30 -1.77; In -0.81 -1.92 0.13; Ga -0.63 2.01 1.39; O -0.01 0.80 2.70; Ga 1.03 -0.86 2.55; O -2.79 -0.82 0.28; O -0.18 -1.34 -2.62; O 0.73 2.83 0.53; O -0.53 -1.91 2.27; O 1.16 1.21 -2.63; O -1.55 1.42 -2.39; O 2.48 0.34 2.01; O -2.24 2.30 0.60; Zn 2.33 2.02 1.11; O 2.77 -1.06 -1.55; O 2.01 -2.16 1.61; O 0.61 -3.26 -0.75; In 3.31 -0.93 0.44", "imaginary_wavenumber_cm⁻¹": 72}, "end": {"metals_about_the_emptied_site": "InGaZn"}, "end_over_the_start_eV": {"r²SCAN": 1.39, "HSE06": 1.44, "DD-PBE0": 1.49, "HISS": 1.56, "HSE06, relaxed": 1.43}, "barrier_eV": {"r²SCAN": 1.64, "HSE06": 1.74, "DD-PBE0": 1.8, "HISS": 1.94, "HSE06, relaxed": 1.73}, "barrier's_range_across_methods": {"eV": 0.3, "percent_of_their_mean": 17}, "zero-point_change_eV": -0.07, "other_saddles_that_slow_it": [{"over_r²SCAN's_highest_eV": {"r²SCAN": 0.0, "HSE06": -0.01, "DD-PBE0": -0.01, "HISS": 0.0}, "imaginary_wavenumber_cm⁻¹": 66, "zero-point_change_eV": -0.07, "prefactor_THz": {"100 °C": 640.0, "250 °C": 510.0, "400 °C": 470.0}}, {"over_r²SCAN's_highest_eV": {"r²SCAN": -0.16, "HSE06": -0.23, "DD-PBE0": -0.28, "HISS": -0.39}, "imaginary_wavenumber_cm⁻¹": 98, "zero-point_change_eV": -0.01, "prefactor_THz": {"100 °C": 14.0, "250 °C": 14.0, "400 °C": 14.0}}], "rates": {"100 °C": {"prefactor_THz": 940.0, "log10_of_the_rate_per_second": {"r²SCAN": -7.6, "HSE06": -8.8, "DD-PBE0": -9.7, "HISS": -11.6, "HSE06, relaxed": -8.7}, "range_in_decades": 4.1}, "250 °C": {"prefactor_THz": 750.0, "log10_of_the_rate_per_second": {"r²SCAN": -1.5, "HSE06": -2.3, "DD-PBE0": -2.8, "HISS": -4.2, "HSE06, relaxed": -2.2}, "range_in_decades": 2.7}, "400 °C": {"prefactor_THz": 680.0, "log10_of_the_rate_per_second": {"r²SCAN": 1.9, "HSE06": 1.3, "DD-PBE0": 0.9, "HISS": -0.1, "HSE06, relaxed": 1.4}, "range_in_decades": 1.9}}, "notes": ["Its rates count the other saddles given too, while the barrier and the prefactor beside them are those of r²SCAN's highest alone. A height over it is from single points at both saddles, as the search left them, with spin tested only at a narrow gap. Relaxed HSE06 takes HSE06's."]}]}, {"charge": "0", "start": {"vacant_O_site_in_the_perfect_film": {"its_metals_(and_how_many_O_each_has)": "Ga at 1.87 Å (4 O), Ga at 1.88 Å (4 O), Ga at 1.89 Å (4 O)", "Bader_charge_e": -1.32, "electron's_potential_energy_over_the_mean_at_O_eV": -0.56}, "trapped_electrons": {"of_the_highest_filled_level": "Ga with 3 O has 21% (and gains 0.64 e), Ga with 3 O has 17% (and gains 0.55 e)", "closest_of_those_metals": "Ga–Ga at 2.53 Å, against 3.16 in the perfect film"}}, "search": "12 relaxations at neighbouring places, 23 NEBs and 26 saddles", "ionising": "It can give electrons to the conduction band. In r²SCAN the lowest such way found has its top 0.84 eV over the start. That is only an upper bound, and has no rate, since the band lies well over its true edge at this k-point. That way is lower than any hop that was found at this charge, so in r²SCAN it would probably ionise first.", "hops": [{"hop": "the vacancy moves", "saddles_on_the_way": 3, "at_the_highest": "a rearrangement on the way", "film's_change": {"furthest_move": "O by 1.71 Å", "move_over_0.5_Å": "3 O, 1 Zn and 1 Ga", "bonds_broken": "4 Zn–O", "bonds_made": "1 Ga–O and 2 Zn–O"}, "saddle": {"its_unstable_mode_moves_most": "Ga", "moving_O's_metals": "Ga at 1.81 Å (4 O), In at 2.08 Å (5 O)", "atoms_within_3.5_Å_of_the_moving_O_xyz": "O 0.00 0.00 0.00; Ga -0.15 0.30 -1.78; In -0.83 -1.90 0.11; Ga -0.49 2.03 1.37; O 0.68 2.58 0.06; O -0.26 -1.43 -2.50; Ga 1.00 -0.85 2.61; O -2.80 -0.85 0.30; O -0.11 0.83 2.82; O -0.52 -1.91 2.26; O 2.39 0.36 1.93; Zn 2.29 1.98 0.90; O 1.18 1.06 -2.79; O -1.50 1.40 -2.48; O -2.17 2.32 0.66; O 0.79 -3.15 -0.47; O 2.77 -1.12 -1.58; In 3.22 -1.04 0.43", "imaginary_wavenumber_cm⁻¹": 114}, "end": {"trapped_electrons": {"of_the_highest_filled_level": "Ga with 3 O has 21% (and gains 0.71 e), Zn with 3 O has 19% (and gains 0.49 e)", "closest_of_those_metals": "Ga–Zn at 2.54 Å, against 3.30 in the perfect film"}, "metals_about_the_emptied_site": "Ga2Zn"}, "end_over_the_start_eV": {"r²SCAN": 0.07, "HSE06": 0.03, "DD-PBE0": 0.04, "HISS": 0.07, "HSE06, relaxed": 0.03}, "barrier_eV": {"r²SCAN": 1.44, "HSE06": 1.42, "DD-PBE0": 1.43, "HISS": 1.5, "HSE06, relaxed": 1.42}, "barrier's_range_across_methods": {"eV": 0.08, "percent_of_their_mean": 5}, "zero-point_change_eV": 0.01, "rates": {"100 °C": {"prefactor_THz": 4.6, "log10_of_the_rate_per_second": {"r²SCAN": -6.8, "HSE06": -6.5, "DD-PBE0": -6.7, "HISS": -7.5, "HSE06, relaxed": -6.5}, "range_in_decades": 1.0}, "250 °C": {"prefactor_THz": 5.2, "log10_of_the_rate_per_second": {"r²SCAN": -1.2, "HSE06": -1.0, "DD-PBE0": -1.1, "HISS": -1.7, "HSE06, relaxed": -0.9}, "range_in_decades": 0.7}, "400 °C": {"prefactor_THz": 5.4, "log10_of_the_rate_per_second": {"r²SCAN": 1.9, "HSE06": 2.1, "DD-PBE0": 2.0, "HISS": 1.5, "HSE06, relaxed": 2.1}, "range_in_decades": 0.6}}}]}], "note_on_the_runs": "A run of rough relaxations has up to four, with the time of all and the steps of the longest.", "run_times": ["rough r²SCAN relaxations of a search, in our DFT code, 9 runs (167 atoms): 232 to 552 s each on 8 vCPUs (AMD EPYC).", "rough r²SCAN bands, with their saddles and descents, in our DFT code, 108 runs (167 atoms): 126 to 2,183 s each on 8 vCPUs (AMD EPYC, Intel Xeon).", "r²SCAN saddle search and single point, in our DFT code, 5 runs (167 atoms): 270 to 425 s each on 8 vCPUs (AMD EPYC, Intel Xeon).", "single points in HSE06, DD-PBE0, HISS, with the search for lower states, in our DFT code, 8 runs (167 atoms): 35 to 53 s each on one H200.", "HSE06 saddle search and single point, in our DFT code, 4 runs (167 atoms): 29 to 41 s each on one H200.", "r²SCAN relaxation and single point, in our DFT code, 4 runs (167 atoms): 208 to 293 s each on 8 vCPUs (AMD EPYC).", "HSE06 relaxation and single point, in our DFT code, 4 runs (167 atoms): 24 to 37 s each on one H200.", "the whole cell's rough r²SCAN force constants, by finite differences, in our DFT code, 6 runs (167 atoms): 149 to 205 s each on one H200.", "the whole cell's rough r²SCAN force constants, by finite differences, in our DFT code, 2 runs (167 atoms): 203 to 226 s each on one H100.", "single points in r²SCAN, HSE06, DD-PBE0, HISS, with the search for lower states, in our DFT code, 3 runs (167 atoms): 43 to 51 s each on one H100."]}